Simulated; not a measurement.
{"series": "Thermal ALD from Cu(acac)2 and Al(C2H5)3", "what_changes": "the film or its face", "about": "These values are gathered from the members' own records, and the series may have further members that aren't given here. A pair of members is compared in the methods that have both. The methods disagree on it if two put it in opposite orders, each by more than any stated margin, and it's otherwise too close to tell if one is within that margin. Signs are counted likewise. A percentage is null where the mean size is within the margin. Agreement between methods doesn't show that they're right.", "quantities": [{"quantity": "the lowest temperature at which the precursor by itself goes on depositing its metal, or a carbide, nitride, oxide or phosphide of it, in K", "methods_and_checks": ["Our own mean-field simulations of thermal ALD on one face of the film, every 25 °C from 50 to 650 °C, with rate constants from plane-wave DFT: rev-vdW-DF2's structures and vibrations, and each functional's single points. Doses are 10 Pa of the precursor for 2 s and 100 Pa of each co-reactant for 10 s. optB88-vdW is close kin to rev-vdW-DF2, and RPBE has no dispersion, which can give a molecule a false barrier to landing. The model has only the film's own surface and buries free carbon only where a quantity says so, so it can miss the decomposition that ends a real window. It assumes that by-products never return, so that an uphill cycle can run, that a dose of Si or B limits itself, and that just one layer of a compound film can react in a cycle, and mixes freely. It also assumes that H and a co-reactant's own species don't crowd the precursor's, though in DFT's layers they do. Many windows rest on that, so a note gives rev-vdW-DF2's value with shared crowding where it differs. Each cycle has its own list of steps, whose choice can change a carbon-bearing precursor's growth hundreds of times, and decide whether there is any. A full layer can jam, since a step's products need their whole size in it, which can give a false lack of growth. Growth can be very sensitive to those sizes: making one residue 7% smaller cut one cycle's a hundredfold, and giving fragments that differ only in H their own sizes, in place of one, moved some onsets by over 200 K, in several functionals alike. Growth counts as the film's where it's near its composition, the precursor doesn't go on depositing with its residues, and no one foreign solid stays favoured, with over one atom a nm² of its foreign elements on the face, through all the doses (in unlimited growth, the precursor's) of the last cycle, or of most of the last ones where they swing. One usually is after some dose, so a real film may be impure. Growth doesn't count as self-limited where a longer dose of the precursor, or of a co-reactant with Al or Zn, was found to raise the deposit steeply, to several layers. All four functionals put every checked deposition from a halide, a carbonyl or RuO4 too far uphill, by about half of its enthalpy's mean size, so a lack of growth, or etching, may be false even where they agree. This model missed our pass mark against published processes (70% of each outcome right, and temperatures within 50 K, better than guessing their median and 75% in order). So did an earlier version, whose cases guided its changes. It ran at its own doses, on flat faces, and is fitted to no case, but wasn't built blind to any. Growth counted, self-limited or not, at any temperature that the paper tried, unless one foreign solid stayed favoured. The figures are rev-vdW-DF2's. Its new cases are too few for a pass. Of 6 processes that grew the metal, it grew it in 3, but all of those are just old cases with one more dose. In 6 that grew an oxide or a nitride, it grew no metal, but nothing else either. For 7 precursors, its temperatures of decomposition were a mean 219 K from the published ones (42% of the absolute temperature; +162 K with its sign), or 120 K (23%; +40 K) if their carbon can become graphite, against 85 K for guessing their median. Many of the published ones are only upper bounds, and one is disputed. On the old cases, which are no test of the changes, it grew the metal in 19 of the 24 that did (RPBE in 4, and rev-vdW-DF2 in 2 if every adsorbate crowds every other), and wrongly in 3 of the 11 that didn't. It was off by 78 K (16%; +58 K) in 18 lowest reported temperatures of growth, against 47 K for guessing, and by 267 K (50%; +255 K) in 8 of decomposition, or 126 K (24%; +37 K) with graphite, against 86 K. Temperatures outside 50 to 650 °C count as those ends, and without graphite 9 of the 15 precursors didn't decompose below 650 °C. Most of the processes that grew the metal burn the ligands of Ru, Rh or Ir, and none confirms the model's growth from a chloride, or of a silicide or an aluminide. The model also missed our pass mark on published processes for Co, Cu, Ni, Pt, W and four nitrides, with no silicide or aluminide among them. They were listed beforehand, but the model was then changed after runs on closely related cycles, and a few weren't calculated. In rev-vdW-DF2 it grew the metal in 13 of 15 that did (7 if every adsorbate crowds every other, and 4 in RPBE), though two of those were only a Cu precursor's own decomposition. The count stayed at 13 until more of nitrogen's steps were added, which made it 14, but that came after these results had been seen, so the gain is no test. It grew the metal in just 2 of 12 more that had been set aside as poorer tests. It grew a conducting nitride in 2 of 10 that did, and only from 450 °C. Of 28 that gave an oxide, another nitride or nothing, it wrongly grew the conductor in 11 (4 with that crowding), and nothing in 14. With O₂ or O₃ as the only co-reactant, all 12 processes of Co, Cu, Ni and W really gave oxides, but it gave the metal in 7. It was off by a mean 122 K (23% of the absolute temperature; +89 K with its sign) in 11 lowest reported temperatures of growth, most of all on the nitrides, against 79 K for guessing their median. In 11 temperatures of decomposition, many only bounds and none on Cu or Ni, it was off by 264 K (51%; +264 K), or 135 K (26%; +84 K) with graphite, against 66 K. Those figures count as 650 °C the 2 that didn't grow below that, and the 7 that didn't decompose (1 with graphite)."], "members": [{"member": "η₂-CuAl(001)", "note": "No temperature can be given in rev-vdW-DF2, r²SCAN+rVV10 and optB88-vdW. Any metal from the precursor by itself grows at this compound face's rates, though it would soon cover the face, so such growth may be false. As the precursor lands, a ligand already lets go of much of its hold on the metal, so its binding includes that, and its first barriers aren't those of the whole molecule. Whether a search finds such a form is partly chance, and can make similar precursors' binding differ by over 2 eV. The precursor's carbon has no sink in the model's main runs, so any that stays shuts the face, and limits the growth by assumption. A lack of deposition by the precursor alone, or a window's upper end, is therefore no sign that it's stable. In the other limit, if its carbon can also become graphite with no barrier, which may be too easy, the precursor alone still stops up to 650 °C in rev-vdW-DF2. Other residues, or fragments that don't reach bare C, can still shut the face, so that is no sign of stability either. Near or below the simulated amounts of O*, DFT's layers rebuild the face or react, so their saturation is unsure, and a real face may go on reacting.", "RPBE": 923.0}, {"member": "θ-CuAl₂(001)", "note": "No temperature can be given in rev-vdW-DF2, r²SCAN+rVV10, optB88-vdW and RPBE. As the precursor lands, a ligand already lets go of much of its hold on the metal, so its binding includes that, and its first barriers aren't those of the whole molecule. Whether a search finds such a form is partly chance, and can make similar precursors' binding differ by over 2 eV. The precursor's carbon has no sink in the model's main runs, so any that stays shuts the face, and limits the growth by assumption. A lack of deposition by the precursor alone, or a window's upper end, is therefore no sign that it's stable. In the other limit, if its carbon can also become graphite with no barrier, which may be too easy, the precursor alone still stops up to 650 °C in rev-vdW-DF2. Other residues, or fragments that don't reach bare C, can still shut the face, so that is no sign of stability either. Near or below the simulated amounts of O*, DFT's layers rebuild the face or react, so their saturation is unsure, and a real face may go on reacting."}, {"member": "θ-CuAl₂(101)", "note": "No temperature can be given in r²SCAN+rVV10. With shared crowding, none. Any metal from the precursor by itself grows at this compound face's rates, though it would soon cover the face, so such growth may be false. As the precursor lands, a ligand already lets go of much of its hold on the metal, so its binding includes that, and its first barriers aren't those of the whole molecule. Whether a search finds such a form is partly chance, and can make similar precursors' binding differ by over 2 eV. The precursor's carbon has no sink in the model's main runs, so any that stays shuts the face, and limits the growth by assumption. A lack of deposition by the precursor alone, or a window's upper end, is therefore no sign that it's stable. In the other limit, if its carbon can also become graphite with no barrier, which may be too easy, the precursor alone still stops up to 650 °C in rev-vdW-DF2. Other residues, or fragments that don't reach bare C, can still shut the face, so that is no sign of stability either. Near or below the simulated amounts of Cu* and O*, DFT's layers rebuild the face or react, so their saturation is unsure, and a real face may go on reacting.", "rev-vdW-DF2": 873.0, "optB88-vdW": 898.0, "RPBE": 873.0}]}, {"quantity": "the lowest temperature at which one dose of the precursor by itself leaves a C atom a nm² in broken ligands, in K", "methods_and_checks": ["Our own mean-field simulations of thermal ALD on one face of the film, every 25 °C from 50 to 650 °C, with rate constants from plane-wave DFT: rev-vdW-DF2's structures and vibrations, and each functional's single points. Doses are 10 Pa of the precursor for 2 s and 100 Pa of each co-reactant for 10 s. optB88-vdW is close kin to rev-vdW-DF2, and RPBE has no dispersion, which can give a molecule a false barrier to landing. The model has only the film's own surface and buries free carbon only where a quantity says so, so it can miss the decomposition that ends a real window. It assumes that by-products never return, so that an uphill cycle can run, that a dose of Si or B limits itself, and that just one layer of a compound film can react in a cycle, and mixes freely. It also assumes that H and a co-reactant's own species don't crowd the precursor's, though in DFT's layers they do. Many windows rest on that, so a note gives rev-vdW-DF2's value with shared crowding where it differs. Each cycle has its own list of steps, whose choice can change a carbon-bearing precursor's growth hundreds of times, and decide whether there is any. A full layer can jam, since a step's products need their whole size in it, which can give a false lack of growth. Growth can be very sensitive to those sizes: making one residue 7% smaller cut one cycle's a hundredfold, and giving fragments that differ only in H their own sizes, in place of one, moved some onsets by over 200 K, in several functionals alike. Growth counts as the film's where it's near its composition, the precursor doesn't go on depositing with its residues, and no one foreign solid stays favoured, with over one atom a nm² of its foreign elements on the face, through all the doses (in unlimited growth, the precursor's) of the last cycle, or of most of the last ones where they swing. One usually is after some dose, so a real film may be impure. Growth doesn't count as self-limited where a longer dose of the precursor, or of a co-reactant with Al or Zn, was found to raise the deposit steeply, to several layers. All four functionals put every checked deposition from a halide, a carbonyl or RuO4 too far uphill, by about half of its enthalpy's mean size, so a lack of growth, or etching, may be false even where they agree. This model missed our pass mark against published processes (70% of each outcome right, and temperatures within 50 K, better than guessing their median and 75% in order). So did an earlier version, whose cases guided its changes. It ran at its own doses, on flat faces, and is fitted to no case, but wasn't built blind to any. Growth counted, self-limited or not, at any temperature that the paper tried, unless one foreign solid stayed favoured. The figures are rev-vdW-DF2's. Its new cases are too few for a pass. Of 6 processes that grew the metal, it grew it in 3, but all of those are just old cases with one more dose. In 6 that grew an oxide or a nitride, it grew no metal, but nothing else either. For 7 precursors, its temperatures of decomposition were a mean 219 K from the published ones (42% of the absolute temperature; +162 K with its sign), or 120 K (23%; +40 K) if their carbon can become graphite, against 85 K for guessing their median. Many of the published ones are only upper bounds, and one is disputed. On the old cases, which are no test of the changes, it grew the metal in 19 of the 24 that did (RPBE in 4, and rev-vdW-DF2 in 2 if every adsorbate crowds every other), and wrongly in 3 of the 11 that didn't. It was off by 78 K (16%; +58 K) in 18 lowest reported temperatures of growth, against 47 K for guessing, and by 267 K (50%; +255 K) in 8 of decomposition, or 126 K (24%; +37 K) with graphite, against 86 K. Temperatures outside 50 to 650 °C count as those ends, and without graphite 9 of the 15 precursors didn't decompose below 650 °C. Most of the processes that grew the metal burn the ligands of Ru, Rh or Ir, and none confirms the model's growth from a chloride, or of a silicide or an aluminide. The model also missed our pass mark on published processes for Co, Cu, Ni, Pt, W and four nitrides, with no silicide or aluminide among them. They were listed beforehand, but the model was then changed after runs on closely related cycles, and a few weren't calculated. In rev-vdW-DF2 it grew the metal in 13 of 15 that did (7 if every adsorbate crowds every other, and 4 in RPBE), though two of those were only a Cu precursor's own decomposition. The count stayed at 13 until more of nitrogen's steps were added, which made it 14, but that came after these results had been seen, so the gain is no test. It grew the metal in just 2 of 12 more that had been set aside as poorer tests. It grew a conducting nitride in 2 of 10 that did, and only from 450 °C. Of 28 that gave an oxide, another nitride or nothing, it wrongly grew the conductor in 11 (4 with that crowding), and nothing in 14. With O₂ or O₃ as the only co-reactant, all 12 processes of Co, Cu, Ni and W really gave oxides, but it gave the metal in 7. It was off by a mean 122 K (23% of the absolute temperature; +89 K with its sign) in 11 lowest reported temperatures of growth, most of all on the nitrides, against 79 K for guessing their median. In 11 temperatures of decomposition, many only bounds and none on Cu or Ni, it was off by 264 K (51%; +264 K), or 135 K (26%; +84 K) with graphite, against 66 K. Those figures count as 650 °C the 2 that didn't grow below that, and the 7 that didn't decompose (1 with graphite)."], "members": [{"member": "η₂-CuAl(001)", "note": "Perhaps lower in rev-vdW-DF2, r²SCAN+rVV10, optB88-vdW and RPBE. Any metal from the precursor by itself grows at this compound face's rates, though it would soon cover the face, so such growth may be false. As the precursor lands, a ligand already lets go of much of its hold on the metal, so its binding includes that, and its first barriers aren't those of the whole molecule. Whether a search finds such a form is partly chance, and can make similar precursors' binding differ by over 2 eV. The precursor's carbon has no sink in the model's main runs, so any that stays shuts the face, and limits the growth by assumption. A lack of deposition by the precursor alone, or a window's upper end, is therefore no sign that it's stable. In the other limit, if its carbon can also become graphite with no barrier, which may be too easy, the precursor alone still stops up to 650 °C in rev-vdW-DF2. Other residues, or fragments that don't reach bare C, can still shut the face, so that is no sign of stability either. Near or below the simulated amounts of O*, DFT's layers rebuild the face or react, so their saturation is unsure, and a real face may go on reacting.", "rev-vdW-DF2": 323.0, "r²SCAN+rVV10": 323.0, "optB88-vdW": 323.0, "RPBE": 323.0}, {"member": "θ-CuAl₂(001)", "note": "Perhaps lower in rev-vdW-DF2, r²SCAN+rVV10, optB88-vdW and RPBE. As the precursor lands, a ligand already lets go of much of its hold on the metal, so its binding includes that, and its first barriers aren't those of the whole molecule. Whether a search finds such a form is partly chance, and can make similar precursors' binding differ by over 2 eV. The precursor's carbon has no sink in the model's main runs, so any that stays shuts the face, and limits the growth by assumption. A lack of deposition by the precursor alone, or a window's upper end, is therefore no sign that it's stable. In the other limit, if its carbon can also become graphite with no barrier, which may be too easy, the precursor alone still stops up to 650 °C in rev-vdW-DF2. Other residues, or fragments that don't reach bare C, can still shut the face, so that is no sign of stability either. Near or below the simulated amounts of O*, DFT's layers rebuild the face or react, so their saturation is unsure, and a real face may go on reacting.", "rev-vdW-DF2": 323.0, "r²SCAN+rVV10": 323.0, "optB88-vdW": 323.0, "RPBE": 323.0}, {"member": "θ-CuAl₂(101)", "note": "Perhaps lower in rev-vdW-DF2, r²SCAN+rVV10 and optB88-vdW. Any metal from the precursor by itself grows at this compound face's rates, though it would soon cover the face, so such growth may be false. As the precursor lands, a ligand already lets go of much of its hold on the metal, so its binding includes that, and its first barriers aren't those of the whole molecule. Whether a search finds such a form is partly chance, and can make similar precursors' binding differ by over 2 eV. The precursor's carbon has no sink in the model's main runs, so any that stays shuts the face, and limits the growth by assumption. A lack of deposition by the precursor alone, or a window's upper end, is therefore no sign that it's stable. In the other limit, if its carbon can also become graphite with no barrier, which may be too easy, the precursor alone still stops up to 650 °C in rev-vdW-DF2. Other residues, or fragments that don't reach bare C, can still shut the face, so that is no sign of stability either. Near or below the simulated amounts of Cu* and O*, DFT's layers rebuild the face or react, so their saturation is unsure, and a real face may go on reacting.", "rev-vdW-DF2": 323.0, "r²SCAN+rVV10": 323.0, "optB88-vdW": 323.0, "RPBE": 373.0}], "agreement": {"margin": 25.0, "all methods but RPBE": {"on_each_member's_sign": {"agree": 3, "disagree": 0}, "on_each_pair's_order": {"agree": 0, "disagree": 0, "too_close_to_tell": 3}}, "all methods": {"on_each_member's_sign": {"agree": 3, "disagree": 0}, "on_each_pair's_order": {"agree": 0, "disagree": 0, "too_close_to_tell": 3}}, "r²SCAN+rVV10 against rev-vdW-DF2": {"on_each_member's_sign": {"agree": 3, "disagree": 0}, "on_each_pair's_order": {"agree": 0, "disagree": 0, "too_close_to_tell": 3}, "mean_difference": 0.0, "mean_absolute_difference_as_percent_of_the_mean_size": 0.0, "mean_absolute_difference_in_changes_between_members_as_percent_of_their_mean_size": null}, "optB88-vdW against rev-vdW-DF2": {"on_each_member's_sign": {"agree": 3, "disagree": 0}, "on_each_pair's_order": {"agree": 0, "disagree": 0, "too_close_to_tell": 3}, "mean_difference": 0.0, "mean_absolute_difference_as_percent_of_the_mean_size": 0.0, "mean_absolute_difference_in_changes_between_members_as_percent_of_their_mean_size": null}, "RPBE against rev-vdW-DF2": {"on_each_member's_sign": {"agree": 3, "disagree": 0}, "on_each_pair's_order": {"agree": 0, "disagree": 0, "too_close_to_tell": 3}, "mean_difference": 16.7, "mean_absolute_difference_as_percent_of_the_mean_size": 5.2, "mean_absolute_difference_in_changes_between_members_as_percent_of_their_mean_size": null}}}, {"quantity": "the width of the film's window of self-limited growth up to 400 °C, in K (25 for each temperature in it)", "methods_and_checks": ["Our own mean-field simulations of thermal ALD on one face of the film, every 25 °C from 50 to 650 °C, with rate constants from plane-wave DFT: rev-vdW-DF2's structures and vibrations, and each functional's single points. Doses are 10 Pa of the precursor for 2 s and 100 Pa of each co-reactant for 10 s. optB88-vdW is close kin to rev-vdW-DF2, and RPBE has no dispersion, which can give a molecule a false barrier to landing. The model has only the film's own surface and buries free carbon only where a quantity says so, so it can miss the decomposition that ends a real window. It assumes that by-products never return, so that an uphill cycle can run, that a dose of Si or B limits itself, and that just one layer of a compound film can react in a cycle, and mixes freely. It also assumes that H and a co-reactant's own species don't crowd the precursor's, though in DFT's layers they do. Many windows rest on that, so a note gives rev-vdW-DF2's value with shared crowding where it differs. Each cycle has its own list of steps, whose choice can change a carbon-bearing precursor's growth hundreds of times, and decide whether there is any. A full layer can jam, since a step's products need their whole size in it, which can give a false lack of growth. Growth can be very sensitive to those sizes: making one residue 7% smaller cut one cycle's a hundredfold, and giving fragments that differ only in H their own sizes, in place of one, moved some onsets by over 200 K, in several functionals alike. Growth counts as the film's where it's near its composition, the precursor doesn't go on depositing with its residues, and no one foreign solid stays favoured, with over one atom a nm² of its foreign elements on the face, through all the doses (in unlimited growth, the precursor's) of the last cycle, or of most of the last ones where they swing. One usually is after some dose, so a real film may be impure. Growth doesn't count as self-limited where a longer dose of the precursor, or of a co-reactant with Al or Zn, was found to raise the deposit steeply, to several layers. All four functionals put every checked deposition from a halide, a carbonyl or RuO4 too far uphill, by about half of its enthalpy's mean size, so a lack of growth, or etching, may be false even where they agree. This model missed our pass mark against published processes (70% of each outcome right, and temperatures within 50 K, better than guessing their median and 75% in order). So did an earlier version, whose cases guided its changes. It ran at its own doses, on flat faces, and is fitted to no case, but wasn't built blind to any. Growth counted, self-limited or not, at any temperature that the paper tried, unless one foreign solid stayed favoured. The figures are rev-vdW-DF2's. Its new cases are too few for a pass. Of 6 processes that grew the metal, it grew it in 3, but all of those are just old cases with one more dose. In 6 that grew an oxide or a nitride, it grew no metal, but nothing else either. For 7 precursors, its temperatures of decomposition were a mean 219 K from the published ones (42% of the absolute temperature; +162 K with its sign), or 120 K (23%; +40 K) if their carbon can become graphite, against 85 K for guessing their median. Many of the published ones are only upper bounds, and one is disputed. On the old cases, which are no test of the changes, it grew the metal in 19 of the 24 that did (RPBE in 4, and rev-vdW-DF2 in 2 if every adsorbate crowds every other), and wrongly in 3 of the 11 that didn't. It was off by 78 K (16%; +58 K) in 18 lowest reported temperatures of growth, against 47 K for guessing, and by 267 K (50%; +255 K) in 8 of decomposition, or 126 K (24%; +37 K) with graphite, against 86 K. Temperatures outside 50 to 650 °C count as those ends, and without graphite 9 of the 15 precursors didn't decompose below 650 °C. Most of the processes that grew the metal burn the ligands of Ru, Rh or Ir, and none confirms the model's growth from a chloride, or of a silicide or an aluminide. The model also missed our pass mark on published processes for Co, Cu, Ni, Pt, W and four nitrides, with no silicide or aluminide among them. They were listed beforehand, but the model was then changed after runs on closely related cycles, and a few weren't calculated. In rev-vdW-DF2 it grew the metal in 13 of 15 that did (7 if every adsorbate crowds every other, and 4 in RPBE), though two of those were only a Cu precursor's own decomposition. The count stayed at 13 until more of nitrogen's steps were added, which made it 14, but that came after these results had been seen, so the gain is no test. It grew the metal in just 2 of 12 more that had been set aside as poorer tests. It grew a conducting nitride in 2 of 10 that did, and only from 450 °C. Of 28 that gave an oxide, another nitride or nothing, it wrongly grew the conductor in 11 (4 with that crowding), and nothing in 14. With O₂ or O₃ as the only co-reactant, all 12 processes of Co, Cu, Ni and W really gave oxides, but it gave the metal in 7. It was off by a mean 122 K (23% of the absolute temperature; +89 K with its sign) in 11 lowest reported temperatures of growth, most of all on the nitrides, against 79 K for guessing their median. In 11 temperatures of decomposition, many only bounds and none on Cu or Ni, it was off by 264 K (51%; +264 K), or 135 K (26%; +84 K) with graphite, against 66 K. Those figures count as 650 °C the 2 that didn't grow below that, and the 7 that didn't decompose (1 with graphite)."], "members": [{"member": "η₂-CuAl(001)", "note": "Any metal from the precursor by itself grows at this compound face's rates, though it would soon cover the face, so such growth may be false. As the precursor lands, a ligand already lets go of much of its hold on the metal, so its binding includes that, and its first barriers aren't those of the whole molecule. Whether a search finds such a form is partly chance, and can make similar precursors' binding differ by over 2 eV. The precursor's carbon has no sink in the model's main runs, so any that stays shuts the face, and limits the growth by assumption. A lack of deposition by the precursor alone, or a window's upper end, is therefore no sign that it's stable. In the other limit, if its carbon can also become graphite with no barrier, which may be too easy, the precursor alone still stops up to 650 °C in rev-vdW-DF2. Other residues, or fragments that don't reach bare C, can still shut the face, so that is no sign of stability either. Near or below the simulated amounts of O*, DFT's layers rebuild the face or react, so their saturation is unsure, and a real face may go on reacting.", "rev-vdW-DF2": 0.0, "r²SCAN+rVV10": 0.0, "optB88-vdW": 0.0, "RPBE": 0.0}, {"member": "θ-CuAl₂(001)", "note": "As the precursor lands, a ligand already lets go of much of its hold on the metal, so its binding includes that, and its first barriers aren't those of the whole molecule. Whether a search finds such a form is partly chance, and can make similar precursors' binding differ by over 2 eV. The precursor's carbon has no sink in the model's main runs, so any that stays shuts the face, and limits the growth by assumption. A lack of deposition by the precursor alone, or a window's upper end, is therefore no sign that it's stable. In the other limit, if its carbon can also become graphite with no barrier, which may be too easy, the precursor alone still stops up to 650 °C in rev-vdW-DF2. Other residues, or fragments that don't reach bare C, can still shut the face, so that is no sign of stability either. Near or below the simulated amounts of O*, DFT's layers rebuild the face or react, so their saturation is unsure, and a real face may go on reacting.", "rev-vdW-DF2": 0.0, "r²SCAN+rVV10": 0.0, "optB88-vdW": 0.0, "RPBE": 0.0}, {"member": "θ-CuAl₂(101)", "note": "Any metal from the precursor by itself grows at this compound face's rates, though it would soon cover the face, so such growth may be false. As the precursor lands, a ligand already lets go of much of its hold on the metal, so its binding includes that, and its first barriers aren't those of the whole molecule. Whether a search finds such a form is partly chance, and can make similar precursors' binding differ by over 2 eV. The precursor's carbon has no sink in the model's main runs, so any that stays shuts the face, and limits the growth by assumption. A lack of deposition by the precursor alone, or a window's upper end, is therefore no sign that it's stable. In the other limit, if its carbon can also become graphite with no barrier, which may be too easy, the precursor alone still stops up to 650 °C in rev-vdW-DF2. Other residues, or fragments that don't reach bare C, can still shut the face, so that is no sign of stability either. At 400 °C in rev-vdW-DF2; 400 °C in optB88-vdW the cycles don't settle, but swing, and their mean is given. Such swings need the model's uniform layer, and may not be real. Near or below the simulated amounts of Cu* and O*, DFT's layers rebuild the face or react, so their saturation is unsure, and a real face may go on reacting.", "rev-vdW-DF2": 0.0, "r²SCAN+rVV10": 0.0, "optB88-vdW": 0.0, "RPBE": 0.0}], "agreement": {"margin": 25.0, "all methods but RPBE": {"on_each_member's_sign": {"agree": 0, "disagree": 0, "too_close_to_tell": 3}, "on_each_pair's_order": {"agree": 0, "disagree": 0, "too_close_to_tell": 3}}, "all methods": {"on_each_member's_sign": {"agree": 0, "disagree": 0, "too_close_to_tell": 3}, "on_each_pair's_order": {"agree": 0, "disagree": 0, "too_close_to_tell": 3}}, "r²SCAN+rVV10 against rev-vdW-DF2": {"on_each_member's_sign": {"agree": 0, "disagree": 0, "too_close_to_tell": 3}, "on_each_pair's_order": {"agree": 0, "disagree": 0, "too_close_to_tell": 3}, "mean_difference": 0.0, "mean_absolute_difference_as_percent_of_the_mean_size": null, "mean_absolute_difference_in_changes_between_members_as_percent_of_their_mean_size": null}, "optB88-vdW against rev-vdW-DF2": {"on_each_member's_sign": {"agree": 0, "disagree": 0, "too_close_to_tell": 3}, "on_each_pair's_order": {"agree": 0, "disagree": 0, "too_close_to_tell": 3}, "mean_difference": 0.0, "mean_absolute_difference_as_percent_of_the_mean_size": null, "mean_absolute_difference_in_changes_between_members_as_percent_of_their_mean_size": null}, "RPBE against rev-vdW-DF2": {"on_each_member's_sign": {"agree": 0, "disagree": 0, "too_close_to_tell": 3}, "on_each_pair's_order": {"agree": 0, "disagree": 0, "too_close_to_tell": 3}, "mean_difference": 0.0, "mean_absolute_difference_as_percent_of_the_mean_size": null, "mean_absolute_difference_in_changes_between_members_as_percent_of_their_mean_size": null}}}]}